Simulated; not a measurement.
{"material": "amorphous Si₅₀Al₃₂Mg₁₈ oxide", "family": "silicate, aluminate and oxynitride glasses", "design": {"Al": 32, "Mg": 18, "Sr": 0, "La": 0, "Y": 0, "Sc": 0, "Ta": 0, "Ti": 0, "nitrogen": 0}, "nominal_atomic_percent": {"Si": 18.8, "Al": 12.03, "Mg": 6.77, "O": 62.41}, "method": "One small cell of this glass, which a learned potential quenched from the melt. r²SCAN in the DFT code relaxed the atoms without spin, in a cell whose volume the potential had set, and HSE06 was run on the result. A gap lies between a cell's highest filled and lowest empty levels at Γ, so tail and defect states count. The formation energy is from the elements' crystals and O₂ and N₂ molecules, with no correction. The quench is many orders of magnitude faster than any real melt's, and the glass has no hydrogen or pores, so a deposited film may be denser or lighter. This composition may crystallise or unmix when it is really melted.", "check_against_measurements": "None of these values has been checked against measurements.", "atoms_in_the_cell": {"Al": 10, "Mg": 6, "O": 51, "Si": 15}, "shows_crystalline_order": false, "formation_energy_ev_per_atom": -2.979, "r2scan_gap_ev": 4.613, "hse06_gap_ev": 5.735, "relaxation": {"converged": true, "steps": 6, "energy_change_ev": -0.115, "largest_force_left_ev_per_angstrom": 0.022}, "structure_from_the_learned_potential": {"cubic_cell_side_angstrom": 10.277, "positions_angstrom": {"Al": [[6.943, 7.77, 1.606], [4.015, 0.979, 2.554], [0.146, 4.496, 2.749], [3.009, 7.307, 6.798], [0.351, 6.527, 6.263], [3.034, 3.854, 2.036], [8.561, 9.977, 3.45], [8.991, 1.05, 6.254], [3.649, 8.442, 1.63], [2.085, 6.912, 9.262]], "Mg": [[3.532, 9.68, 8.188], [8.899, 6.141, 10.264], [1.01, 1.835, 3.711], [8.588, 6.574, 3.528], [2.301, 1.241, 0.313], [5.3, 8.592, 3.955]], "O": [[9.149, 4.72, 4.081], [0.231, 1.311, 0.075], [5.42, 1.551, 1.768], [6.317, 4.82, 7.195], [4.833, 1.066, 7.626], [8.138, 8.448, 2.723], [7.658, 4.969, 9.488], [3.396, 7.996, 3.38], [0.491, 6.809, 10.173], [2.832, 1.32, 5.994], [7.604, 7.871, 10.211], [3.083, 2.9, 8.138], [8.035, 8.381, 7.533], [4.988, 4.385, 9.405], [8.033, 1.73, 1.119], [4.561, 3.35, 6.003], [3.222, 10.146, 1.411], [2.496, 5.229, 9.224], [6.678, 2.614, 8.736], [1.742, 9.737, 4.399], [6.859, 6.128, 2.379], [10.276, 2.949, 1.979], [2.771, 2.215, 2.784], [1.112, 3.789, 4.199], [5.932, 5.118, 4.599], [6.814, 10.181, 8.988], [3.022, 3.111, 0.394], [6.725, 8.246, 5.16], [0.891, 7.739, 2.709], [10.038, 0.947, 7.616], [3.48, 9.027, 6.245], [4.5, 4.673, 2.43], [4.081, 6.032, 6.249], [1.69, 7.155, 5.198], [6.87, 3.501, 2.724], [3.465, 7.801, 8.506], [5.384, 8.434, 1.88], [9.188, 7.228, 5.476], [9.722, 5.924, 1.879], [8.898, 9.781, 5.269], [9.453, 9.466, 9.422], [7.334, 1.138, 6.693], [1.726, 5.139, 2.006], [1.327, 7.078, 7.584], [2.575, 7.33, 0.815], [0.033, 4.824, 6.457], [1.871, 0.073, 8.993], [4.316, 0.145, 4.121], [9.698, 2.308, 5.281], [7.32, 0.912, 3.467], [9.93, 0.539, 2.63]], "Si": [[0.263, 0.322, 8.986], [6.48, 4.253, 8.734], [5.187, 4.898, 6.023], [3.114, 10.205, 5.201], [5.99, 4.843, 2.986], [6.479, 1.203, 8.024], [3.847, 2.241, 6.901], [7.946, 8.987, 9.043], [1.873, 8.12, 3.92], [10.069, 3.905, 5.177], [8.114, 8.401, 5.905], [1.079, 6.624, 1.443], [3.427, 3.985, 9.338], [9.602, 1.619, 1.419], [6.873, 1.934, 2.3]]}}, "structure_relaxed_by_dft": {"cubic_cell_side_angstrom": 10.277, "positions_angstrom": {"Al": [[6.938, 7.758, 1.593], [3.992, 0.97, 2.543], [0.137, 4.524, 2.749], [3.042, 7.275, 6.826], [0.371, 6.524, 6.266], [3.027, 3.859, 2.012], [8.539, 9.975, 3.426], [8.977, 1.067, 6.246], [3.663, 8.424, 1.635], [2.087, 6.927, 9.268]], "Mg": [[3.504, 9.677, 8.181], [8.91, 6.103, 10.274], [0.936, 1.874, 3.654], [8.561, 6.569, 3.553], [2.274, 1.273, 0.367], [5.33, 8.634, 3.962]], "O": [[9.171, 4.75, 4.088], [0.212, 1.362, 0.065], [5.369, 1.604, 1.76], [6.369, 4.798, 7.194], [4.834, 1.025, 7.654], [8.134, 8.427, 2.721], [7.645, 4.94, 9.537], [3.432, 7.987, 3.389], [0.485, 6.822, 10.166], [2.852, 1.284, 6.022], [7.615, 7.852, 10.201], [3.089, 2.9, 8.121], [8.096, 8.438, 7.54], [4.972, 4.416, 9.364], [7.988, 1.733, 1.091], [4.615, 3.304, 6.006], [3.22, 10.126, 1.405], [2.47, 5.238, 9.167], [6.66, 2.607, 8.749], [1.76, 9.709, 4.417], [6.841, 6.126, 2.389], [10.221, 2.973, 1.992], [2.706, 2.184, 2.704], [1.117, 3.797, 4.183], [5.933, 5.114, 4.603], [6.841, 10.188, 9.026], [3.018, 3.137, 0.366], [6.735, 8.243, 5.188], [0.91, 7.76, 2.704], [10.02, 0.922, 7.615], [3.518, 8.996, 6.234], [4.505, 4.64, 2.427], [4.086, 5.967, 6.316], [1.716, 7.095, 5.173], [6.893, 3.493, 2.741], [3.48, 7.81, 8.524], [5.402, 8.471, 1.882], [9.198, 7.242, 5.487], [9.727, 5.951, 1.884], [8.895, 9.802, 5.239], [9.468, 9.482, 9.48], [7.321, 1.124, 6.702], [1.717, 5.142, 1.994], [1.342, 7.124, 7.574], [2.586, 7.31, 0.816], [0.053, 4.82, 6.463], [1.861, 0.088, 9.027], [4.309, 0.158, 4.113], [9.696, 2.323, 5.263], [7.266, 0.873, 3.421], [9.892, 0.567, 2.604]], "Si": [[0.255, 0.342, 8.996], [6.479, 4.25, 8.744], [5.222, 4.868, 6.044], [3.13, 10.179, 5.206], [5.992, 4.826, 2.992], [6.486, 1.189, 8.046], [3.873, 2.218, 6.911], [7.97, 8.992, 9.069], [1.907, 8.089, 3.92], [10.089, 3.921, 5.173], [8.13, 8.415, 5.909], [1.069, 6.64, 1.436], [3.412, 4.004, 9.305], [9.56, 1.652, 1.394], [6.839, 1.937, 2.28]]}}, "run_times": ["a learned potential's quench at 7 K/ps in LAMMPS, 4 melts to a run, 4 runs (399 atoms): 4,432 to 5,170 s each on 4 vCPUs (AMD EPYC).", "a learned potential's quench of 6 small cells in LAMMPS (80 atoms): 225 s on 4 vCPUs (AMD EPYC).", "r²SCAN relaxation, 6 runs (80 to 83 atoms): 23 to 37 s each on 16 vCPUs (Intel Xeon).", "r²SCAN single point, 6 runs (80 to 83 atoms): 7 to 12 s each on 16 vCPUs (Intel Xeon).", "HSE06 single point, 6 runs (80 to 83 atoms): 22 to 35 s each on 16 vCPUs (Intel Xeon)."]}